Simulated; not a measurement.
{"series": "Thermal ALD from RuF5 and Al(C2H5)3", "what_changes": "the film or its face", "about": "These values are gathered from the members' own records, and the series may have further members that aren't given here. A pair of members is compared in the methods that have both. The methods disagree on it if two put it in opposite orders, each by more than any stated margin, and it's otherwise too close to tell if one is within that margin. Signs are counted likewise. A percentage is null where the mean size is within the margin. Agreement between methods doesn't show that they're right.", "quantities": [{"quantity": "the width of the film's window of self-limited growth up to 400 °C, in K (25 for each temperature in it)", "methods_and_checks": ["Our own mean-field simulations of thermal ALD on one face of the film, every 25 °C from 50 to 650 °C, with rate constants from plane-wave DFT: rev-vdW-DF2's structures and vibrations, and each functional's single points. Doses are 10 Pa of the precursor for 2 s and 100 Pa of each co-reactant for 10 s. optB88-vdW is close kin to rev-vdW-DF2, and RPBE has no dispersion, which can give a molecule a false barrier to landing. The model has only the film's own surface and buries free carbon only where a quantity says so, so it can miss the decomposition that ends a real window. It assumes that by-products never return, so that an uphill cycle can run, that a dose of Si or B limits itself, and that just one layer of a compound film can react in a cycle, and mixes freely. It also assumes that H and a co-reactant's own species don't crowd the precursor's, though in DFT's layers they do. Many windows rest on that, so a note gives rev-vdW-DF2's value with shared crowding where it differs. Each cycle has its own list of steps, whose choice can change a carbon-bearing precursor's growth hundreds of times, and decide whether there is any. A full layer can jam, since a step's products need their whole size in it, which can give a false lack of growth. Growth can be very sensitive to those sizes: making one residue 7% smaller cut one cycle's a hundredfold, and giving fragments that differ only in H their own sizes, in place of one, moved some onsets by over 200 K, in several functionals alike. Growth counts as the film's where it's near its composition, the precursor doesn't go on depositing with its residues, and no one foreign solid stays favoured, with over one atom a nm² of its foreign elements on the face, through all the doses (in unlimited growth, the precursor's) of the last cycle, or of most of the last ones where they swing. One usually is after some dose, so a real film may be impure. Growth doesn't count as self-limited where a longer dose of the precursor, or of a co-reactant with Al or Zn, was found to raise the deposit steeply, to several layers. All four functionals put every checked deposition from a halide, a carbonyl or RuO4 too far uphill, by about half of its enthalpy's mean size, so a lack of growth, or etching, may be false even where they agree. This model missed our pass mark against published processes (70% of each outcome right, and temperatures within 50 K, better than guessing their median and 75% in order). So did an earlier version, whose cases guided its changes. It ran at its own doses, on flat faces, and is fitted to no case, but wasn't built blind to any. Growth counted, self-limited or not, at any temperature that the paper tried, unless one foreign solid stayed favoured. The figures are rev-vdW-DF2's. Its new cases are too few for a pass. Of 6 processes that grew the metal, it grew it in 3, but all of those are just old cases with one more dose. In 6 that grew an oxide or a nitride, it grew no metal, but nothing else either. For 7 precursors, its temperatures of decomposition were a mean 219 K from the published ones (42% of the absolute temperature; +162 K with its sign), or 120 K (23%; +40 K) if their carbon can become graphite, against 85 K for guessing their median. Many of the published ones are only upper bounds, and one is disputed. On the old cases, which are no test of the changes, it grew the metal in 19 of the 24 that did (RPBE in 4, and rev-vdW-DF2 in 2 if every adsorbate crowds every other), and wrongly in 3 of the 11 that didn't. It was off by 78 K (16%; +58 K) in 18 lowest reported temperatures of growth, against 47 K for guessing, and by 267 K (50%; +255 K) in 8 of decomposition, or 126 K (24%; +37 K) with graphite, against 86 K. Temperatures outside 50 to 650 °C count as those ends, and without graphite 9 of the 15 precursors didn't decompose below 650 °C. Most of the processes that grew the metal burn the ligands of Ru, Rh or Ir, and none confirms the model's growth from a chloride, or of a silicide or an aluminide. The model also missed our pass mark on published processes for Co, Cu, Ni, Pt, W and four nitrides, with no silicide or aluminide among them. They were listed beforehand, but the model was then changed after runs on closely related cycles, and a few weren't calculated. In rev-vdW-DF2 it grew the metal in 13 of 15 that did (7 if every adsorbate crowds every other, and 4 in RPBE), though two of those were only a Cu precursor's own decomposition. The count stayed at 13 until more of nitrogen's steps were added, which made it 14, but that came after these results had been seen, so the gain is no test. It grew the metal in just 2 of 12 more that had been set aside as poorer tests. It grew a conducting nitride in 2 of 10 that did, and only from 450 °C. Of 28 that gave an oxide, another nitride or nothing, it wrongly grew the conductor in 11 (4 with that crowding), and nothing in 14. With O₂ or O₃ as the only co-reactant, all 12 processes of Co, Cu, Ni and W really gave oxides, but it gave the metal in 7. It was off by a mean 122 K (23% of the absolute temperature; +89 K with its sign) in 11 lowest reported temperatures of growth, most of all on the nitrides, against 79 K for guessing their median. In 11 temperatures of decomposition, many only bounds and none on Cu or Ni, it was off by 264 K (51%; +264 K), or 135 K (26%; +84 K) with graphite, against 66 K. Those figures count as 650 °C the 2 that didn't grow below that, and the 7 that didn't decompose (1 with graphite)."], "members": [{"member": "RuAl(100)", "note": "AlF or AlF3 or RuF4 (which is assumed to be as volatile as RhF4) leaves as fast as its vapour pressure in the model allows at 375 to 425 °C in rev-vdW-DF2; 150 to 175 and 450 to 650 °C in r²SCAN+rVV10; 150 to 175, 400 to 425 and 550 °C in optB88-vdW. That rate is an upper bound, and the pressure can be several powers of ten off, so any etching, onset or end of growth there is unsure. In rev-vdW-DF2 at 400 °C a dose converts or removes nearly all of the main solid in the one layer within reach, so with a deeper reach it might go on. Near or below the simulated amounts of F*, DFT's layers rebuild the face or react, so their saturation is unsure, and a real face may go on reacting.", "rev-vdW-DF2": 0.0, "r²SCAN+rVV10": 0.0, "optB88-vdW": 0.0, "RPBE": 0.0}, {"member": "RuAl(110)", "note": "AlF or AlF3 leaves as fast as its vapour pressure in the model allows at 375 to 500 °C in rev-vdW-DF2; 425 and 500 to 650 °C in r²SCAN+rVV10; 250 and 400 to 550 °C in optB88-vdW; 150 to 200 °C in RPBE. That rate is an upper bound, and the pressure can be several powers of ten off, so any etching, onset or end of growth there is unsure. At 300 °C in rev-vdW-DF2; 350 °C in optB88-vdW, where no growth is given, Ru starts to deposit within 200 more cycles, though perhaps not as the pure film. A functional was run so long at one temperature at most, so growth may start late at others too. At 350 to 400 °C in rev-vdW-DF2; 175 °C in RPBE the cycles don't settle, but swing, and their mean is given. Such swings need the model's uniform layer, and may not be real. In rev-vdW-DF2 at 400 °C a dose converts or removes nearly all of the main solid in the one layer within reach, so with a deeper reach it might go on.", "rev-vdW-DF2": 0.0, "r²SCAN+rVV10": 0.0, "optB88-vdW": 0.0, "RPBE": 0.0}], "agreement": {"margin": 25.0, "all methods but RPBE": {"on_each_member's_sign": {"agree": 0, "disagree": 0, "too_close_to_tell": 2}, "on_each_pair's_order": {"agree": 0, "disagree": 0, "too_close_to_tell": 1}}, "all methods": {"on_each_member's_sign": {"agree": 0, "disagree": 0, "too_close_to_tell": 2}, "on_each_pair's_order": {"agree": 0, "disagree": 0, "too_close_to_tell": 1}}, "r²SCAN+rVV10 against rev-vdW-DF2": {"on_each_member's_sign": {"agree": 0, "disagree": 0, "too_close_to_tell": 2}, "on_each_pair's_order": {"agree": 0, "disagree": 0, "too_close_to_tell": 1}, "mean_difference": 0.0, "mean_absolute_difference_as_percent_of_the_mean_size": null, "mean_absolute_difference_in_changes_between_members_as_percent_of_their_mean_size": null}, "optB88-vdW against rev-vdW-DF2": {"on_each_member's_sign": {"agree": 0, "disagree": 0, "too_close_to_tell": 2}, "on_each_pair's_order": {"agree": 0, "disagree": 0, "too_close_to_tell": 1}, "mean_difference": 0.0, "mean_absolute_difference_as_percent_of_the_mean_size": null, "mean_absolute_difference_in_changes_between_members_as_percent_of_their_mean_size": null}, "RPBE against rev-vdW-DF2": {"on_each_member's_sign": {"agree": 0, "disagree": 0, "too_close_to_tell": 2}, "on_each_pair's_order": {"agree": 0, "disagree": 0, "too_close_to_tell": 1}, "mean_difference": 0.0, "mean_absolute_difference_as_percent_of_the_mean_size": null, "mean_absolute_difference_in_changes_between_members_as_percent_of_their_mean_size": null}}}]}